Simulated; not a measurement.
{"formula": "Ba8PtSi2O14", "space_group": "C2/m", "property": "second-order optical susceptibility", "method": {"name": "the symmetry of the structure as r²SCAN relaxed it, within 0.03 Å", "program": "dft", "known_error": "It is exact for that structure, but the relaxation can lose a weak distortion, and can't find one that the starting structure's symmetry forbids."}, "notes": ["The values leave out spin–orbit coupling.", "The remaining notes are on the crystal's structure and ground state.", "In our tests on compounds of Rh, Ir, Pd, Pt or Au with oxygen or a halogen, the gap in r²SCAN was typically 30 to 50% narrower than HSE06's, which may itself be too wide."], "structure": {"cell": {"a": 20.067, "b": 5.995, "c": 7.517, "beta": 111.21}, "sites": [["Ba", "4i", 0.0942, 0, 0.4643], ["Ba", "4i", 0.1685, 0, 0.991], ["Ba", "4i", 0.3166, 0, 0.7008], ["Ba", "4i", 0.4775, 0, 0.1988], ["Pt", "2a", 0, 0, 0], ["Si", "4i", 0.3301, 0, 0.2913], ["O", "4i", 0.036, 0, 0.7694], ["O", "4i", 0.3296, 0, 0.0738], ["O", "4i", 0.4108, 0, 0.4535], ["O", "8j", 0.0782, 0.2284, 0.1362], ["O", "8j", 0.2114, 0.2764, 0.6779]], "relaxed_in": "r²SCAN", "starting_structure": "a guess, made by putting other elements into another crystal's structure, and relaxing or resizing it with learned potentials"}, "values": {"powder_d_pm_per_V": 0.0, "largest_d_with_pump_and_harmonic_polarised_alike_pm_per_V": 0.0}, "ground_state": {"method": "r²SCAN", "program": "dft", "energy_above_hull_meV_per_atom": 0, "magnetic_order": "none"}, "notes_on_the_results": {"notes": ["It is zero, since the crystal has an inversion centre.", "The remaining notes are on the crystal's structure and ground state.", "The crystal's relaxation began in space group C2 with 25 atoms in the primitive cell, and ended within 0.03 Å of the higher symmetry of space group C2/m."]}}